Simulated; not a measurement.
{"formula": "Cs3TcN3", "space_group": "C2/m", "property": "band gap", "method": {"name": "HSE06, without phonons or spin–orbit coupling, but for the values that name the coupling", "program": "dft", "known_error": "In our tests on 150 semiconductors to which it gave 1 to 4 eV, HSE06 missed the measured gap by 0.3 eV on average, and was up to about 1 eV too narrow in ionic ones."}, "notes": ["Coordinates of k are in the reciprocal axes of the conventional cell."], "values": {"band_gap_eV": 1.75, "gap_type": "indirect", "valence_top_at": "zone-boundary point k = (0, 0, 0.5)", "conduction_bottom_at": "zone-boundary point k = (0, 1, 0)", "least_direct_gap_eV": 2.02, "least_direct_gap_at": "zone-boundary point k = (0, 1, 0)", "band_gap_with_spin_orbit_eV": 1.76}, "structure": {"cell": {"a": 8.061, "b": 12.438, "c": 7.009, "beta": 104.36}, "sites": [["Cs", "4g", 0, 0.1764, 0], ["Cs", "4h", 0, 0.2701, 0.5], ["Cs", "4i", 0.3761, 0, 0.1673], ["Tc", "4i", 0.1551, 0, 0.6321], ["N", "4i", 0.0798, 0, 0.3383], ["N", "8j", 0.2348, 0.3829, 0.2612]], "relaxed_in": "r²SCAN+rVV10", "starting_structure": "a guess, made by putting other elements into another crystal's structure, and relaxing or resizing it with learned potentials"}, "ground_state": {"method": "r²SCAN+rVV10", "program": "dft", "energy_above_hull_meV_per_atom": 0, "band_gap_eV": 1.04, "magnetic_order": "none"}, "notes_on_the_results": {"notes": ["The gap with spin–orbit coupling is HSE06's, plus the 0.01 eV that the coupling adds to the gap in r²SCAN on this structure."]}, "run_times": {"this_property": ["HSE06 single point with band energies (14 atoms, 48 k-points, bands at 3 k-points): 46 s on 16 vCPUs (Intel Xeon).", "r²SCAN single point (14 atoms, 30 k-points): 12 s on 4 vCPUs (Intel Xeon).", "r²SCAN single point (14 atoms, 128 k-points): 14 s on 16 vCPUs (Intel Xeon).", "r²SCAN single point with band energies (14 atoms, 30 k-points, bands at 76 k-points): 15 s on 16 vCPUs (Intel Xeon).", "r²SCAN single point with band energies (14 atoms, 30 k-points, bands at 29 k-points): 13 s on 4 vCPUs (Intel Xeon).", "r²SCAN+SOC single point with band energies (14 atoms, 30 k-points, with a search for the band edges over many further k-points): 48 s on 16 vCPUs (Intel Xeon).", "Together these used 34 vCPU-minutes.", "Of these, the runs added for a study of the band edges with spin–orbit coupling (methods run: r²SCAN, r²SCAN+SOC) used 22 vCPU-minutes.", "A calculation may also rest on runs that weren't added for it."]}}